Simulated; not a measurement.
{"property": "energy of slip along a plane", "host": "Ge", "host_structure": "diamond-cubic", "slip": "slip by 1/6[1 1 -2] on (1 1 1), in the glide set, beside an intrinsic fault, as in twinning", "series": ["The slip by 1/6[1 1 -2] on (1 1 1), in the glide set, beside an intrinsic fault, as in twinning in diamond-cubic crystals", "Slip in diamond-cubic Ge"], "definition": "It's the generalised stacking-fault energy: the excess over the perfect crystal, for each unit of area, as the crystal above a plane slips on that below. Its highest value is the unstable fault energy, and isn't a dislocation's Peierls barrier. On the straight path the atoms and the cell relax only along the normal. No atom relaxes along the vector, and the plane keeps its smallest cell, so a lower route may exist.", "method": "r²SCAN, with plane waves and PAW, in a leaning periodic cell of 14 atoms with no vacuum, and one slip plane in its 23 Å. The learned potential PET-MAD mapped 99 shifts, up to 0.8 Å to either side of the straight path. It found no route over 4% lower, and r²SCAN's top fell by under 2% when it was shaken and freed sideways. The plane waves faded out smoothly about a cutoff of 360 eV, with Gaussian smearing of 0.05 eV, and energies are taken to zero width. It was relaxed on 7×7×2 k-points, and its energy is on 12×12×3. The DFT code's search for lower electronic states ran on each final structure, and included magnetic ones. HSE06, PBEsol and LDA repeated the highest points and the end as single points on r²SCAN's structures, at 300, 300 and 300 eV. The structures were scaled by 1.000 for PBEsol and 0.991 for LDA, which brings the pure host to that functional's own volume. HSE06 took the coarser mesh, and its energies add r²SCAN's change from that to the finer one. There is no spin–orbit coupling, and no vibration or temperature. Neighbours are listed out to 3.00 Å, or to 1.22 times the nearest one's distance if that is more.", "known_errors": "The energy of slip hasn't been checked against measurements. Cells half as long again moved six curves' tops by 0.3% on average. A search on a wider grid, with about four times the points, found no lower unbroken path for any of 20 curves drawn at random.", "geometry_r2SCAN": {"vector_in_the_printed_cells_ang": [2.007, 1.159, 0.0], "its_length_ang": 2.318, "gap_between_the_atomic_planes_ang": 0.819}, "straight_path": {"highest_energy_mJ_per_m2": {"r2SCAN": 1702, "HSE06": 1769, "PBEsol": 1521, "LDA": 1582}, "its_share_of_the_vector": 0.5, "steepest_slope_r2SCAN_GPa": 22.81, "curve_r2SCAN": {"share_of_the_vector": [0.0, 0.1, 0.2, 0.3, 0.4, 0.5, 0.6, 0.7, 0.8, 0.9, 1.0], "energy_mJ_per_m2": [77.8, 340, 850, 1308, 1597, 1702, 1596, 1307, 848, 336, 72.7], "restoring_stress_GPa": [0.0, 19.54, 21.94, 15.71, 8.69, -0.04, -8.73, -15.75, -22.0, -19.57, 0.0], "expansion_along_the_normal_ang": [0.03, 0.05, 0.14, 0.26, 0.32, 0.35, 0.32, 0.23, 0.05, 0.03], "gap_on_the_mesh_eV": [0.29, 0.13, 0.0, 0.0, 0.0, 0.0, 0.0, 0.0, 0.0, 0.07, 0.31], "shortest_distance_across_the_plane_ang": ["Ge–Ge 2.46", "Ge–Ge 2.38", "Ge–Ge 2.34", "Ge–Ge 2.34", "Ge–Ge 2.34", "Ge–Ge 2.34", "Ge–Ge 2.34", "Ge–Ge 2.34", "Ge–Ge 2.34", "Ge–Ge 2.38", "Ge–Ge 2.46"]}, "at_the_highest_point_r2SCAN": {"on_the_coarser_mesh_mJ_per_m2": 1684, "nearest_inequivalent_atoms": [{"element": "Ge", "height_ang": -3.85, "neighbours_ang": "3 Ge at 2.457, 1 Ge at 2.482", "bader_charge_e": 0.01}, {"element": "Ge", "height_ang": -3.04, "neighbours_ang": "1 Ge at 2.433, 3 Ge at 2.457", "bader_charge_e": 0.02}, {"element": "Ge", "height_ang": -0.6, "neighbours_ang": "2 Ge at 2.341, 1 Ge at 2.433", "bader_charge_e": -0.04}, {"element": "Ge", "height_ang": 3.04, "neighbours_ang": "1 Ge at 2.437, 3 Ge at 2.458", "bader_charge_e": 0.02}, {"element": "Ge", "height_ang": 3.86, "neighbours_ang": "3 Ge at 2.458, 1 Ge at 2.464", "bader_charge_e": 0.02}], "cell_ang": [[4.014, 0.0, 0.0], [2.007, 3.476, 0.0], [-1.004, -0.579, 23.296]], "atoms_ang": ["Ge 2.007 1.159 0.259", "Ge 2.007 1.159 2.718", "Ge 4.014 2.317 3.533", "Ge 4.014 2.317 6.015", "Ge 2.007 1.159 6.831", "Ge 2.007 1.159 9.264", "Ge 5.018 2.897 10.469", "Ge 5.018 2.897 12.905", "Ge 1.004 0.579 13.723", "Ge 1.004 0.579 16.187", "Ge 3.011 1.738 17.005", "Ge 3.011 1.738 19.467", "Ge 5.018 2.897 20.283", "Ge 5.018 2.897 22.743"]}}, "energy_at_the_straight_path's_end_mJ_per_m2": {"r2SCAN": 72.7, "HSE06": 63.8, "PBEsol": 64.7, "LDA": 66.0}, "perfect_crystal_r2SCAN": {"space_group": "Fd-3m (227)", "unstrained_cell_to_which_the_indices_refer": {"a_ang": 5.677, "b_ang": 5.677, "c_ang": 5.677, "alpha": 90.0, "beta": 90.0, "gamma": 90.0}, "bulk_modulus_at_fixed_shape_and_sites_GPa": 72, "unstrained_gap_eV": 0.36, "atoms": [{"element": "Ge", "neighbours_ang": "4 Ge at 2.458", "bader_charge_e": 0.0}]}, "run_times": ["r²SCAN relaxation of the perfect crystal, in the DFT code (2 atoms): 8 s on 8 vCPUs (AMD EPYC).", "a search of paths of slip on the learned potential PET-MAD (8 atoms): 19 s on 16 vCPUs (Intel Xeon).", "r²SCAN single points of the perfect crystal, in the DFT code (14 atoms): 59 s on 8 vCPUs (AMD EPYC 9755).", "r²SCAN relaxations and single points along a slip, in the DFT code, 2 runs (14 atoms): 125 to 750 s each on 16 vCPUs (AMD EPYC 9755).", "HSE06 single points on r²SCAN's structures, in the DFT code (14 atoms): 393 s on 16 vCPUs (AMD EPYC 9755).", "PBEsol search for the perfect crystal's volume, in the DFT code (2 atoms): 3 s on 8 vCPUs (AMD EPYC).", "PBEsol single points on r²SCAN's structures, in the DFT code (14 atoms): 60 s on 16 vCPUs (AMD EPYC 9755).", "LDA search for the perfect crystal's volume, in the DFT code (2 atoms): 4 s on 8 vCPUs (AMD EPYC).", "LDA single points on r²SCAN's structures, in the DFT code (14 atoms): 58 s on 16 vCPUs (Intel Xeon Platinum 8488C)."]}